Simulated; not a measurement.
{"property": "energy of slip along a plane", "host": "BAs", "host_structure": "zinc-blende", "slip": "slip by 1/6[1 1 -2] on (1 1 1), in the glide set, beside an intrinsic fault, as in twinning", "series": ["The slip by 1/6[1 1 -2] on (1 1 1), in the glide set, beside an intrinsic fault, as in twinning in zinc-blende crystals", "Slip in zinc-blende BAs"], "definition": "It's the generalised stacking-fault energy: the excess over the perfect crystal, for each unit of area, as the crystal above a plane slips on that below. Its highest value is the unstable fault energy, and isn't a dislocation's Peierls barrier. On the straight path the atoms and the cell relax only along the normal. No atom relaxes along the vector, and the plane keeps its smallest cell, so a lower route may exist.", "method": "r²SCAN, with plane waves and PAW, in a leaning periodic cell of 16 atoms with no vacuum, and one slip plane in its 22 Å. The learned potential PET-MAD mapped 77 shifts, up to 0.7 Å to either side of the straight path. It found no route over 4% lower, and r²SCAN's top fell by under 2% when it was shaken and freed sideways. The plane waves faded out smoothly about a cutoff of 390 eV, with Gaussian smearing of 0.05 eV, and energies are taken to zero width. It was relaxed on 8×8×1 k-points, and its energy is on 14×14×1. The DFT code's search for lower electronic states ran on each final structure, and included magnetic ones. HSE06, PBEsol and LDA repeated the highest points and the end as single points on r²SCAN's structures, at 300, 300 and 300 eV. The structures were scaled by 0.997 for PBEsol and 0.989 for LDA, which brings the pure host to that functional's own volume. HSE06 took the coarser mesh, and its energies add r²SCAN's change from that to the finer one. There is no spin–orbit coupling, and no vibration or temperature. Neighbours are listed out to 2.53 Å, or to 1.22 times the nearest one's distance if that is more.", "known_errors": "The energy of slip hasn't been checked against measurements. Cells half as long again moved six curves' tops by 0.3% on average. A search on a wider grid, with about four times the points, found no lower unbroken path for any of 20 curves drawn at random.", "geometry_r2SCAN": {"vector_in_the_printed_cells_ang": [1.692, 0.977, 0.0], "its_length_ang": 1.953, "gap_between_the_atomic_planes_ang": 0.691}, "straight_path": {"highest_energy_mJ_per_m2": {"r2SCAN": 2517, "HSE06": 2643, "PBEsol": 2397, "LDA": 2466}, "agreement": "The methods agree on the sign. They span 246, or 10% of their mean size.", "its_share_of_the_vector": 0.5, "steepest_slope_r2SCAN_GPa": 42.77, "curve_r2SCAN": {"share_of_the_vector": [0.0, 0.1, 0.2, 0.3, 0.4, 0.5, 0.6, 0.7, 0.8, 0.9, 1.0], "energy_mJ_per_m2": [58.1, 434, 1227, 1934, 2370, 2517, 2370, 1932, 1218, 417, 37.2], "restoring_stress_GPa": [0.0, 34.38, 41.92, 30.26, 14.98, 0.01, -14.98, -30.44, -42.34, -34.78, 0.0], "expansion_along_the_normal_ang": [0.05, 0.07, 0.11, 0.15, 0.19, 0.2, 0.19, 0.15, 0.11, 0.06, 0.04], "gap_on_the_mesh_eV": [1.56, 0.86, 0.0, 0.0, 0.0, 0.0, 0.0, 0.0, 0.0, 0.86, 1.64], "shortest_distance_across_the_plane_ang": ["As–B 2.07", "As–B 2.00", "As–B 1.96", "As–B 1.94", "As–B 1.93", "As–B 1.93", "As–B 1.93", "As–B 1.94", "As–B 1.96", "As–B 2.00", "As–B 2.07"]}, "at_the_highest_point_r2SCAN": {"on_the_coarser_mesh_mJ_per_m2": 2530, "nearest_inequivalent_atoms": [{"element": "As", "height_ang": -3.21, "neighbours_ang": "3 B at 2.074, 1 B at 2.093", "bader_charge_e": -0.19}, {"element": "B", "height_ang": -2.51, "neighbours_ang": "1 As at 2.044, 3 As at 2.074", "bader_charge_e": 0.25}, {"element": "As", "height_ang": -0.47, "neighbours_ang": "2 B at 1.934, 1 B at 2.044", "bader_charge_e": -0.4}, {"element": "B", "height_ang": 0.47, "neighbours_ang": "2 As at 1.934, 1 As at 2.023", "bader_charge_e": 0.32}, {"element": "As", "height_ang": 2.49, "neighbours_ang": "1 B at 2.023, 3 B at 2.073", "bader_charge_e": -0.2}, {"element": "B", "height_ang": 3.18, "neighbours_ang": "4 As at 2.073", "bader_charge_e": 0.22}], "cell_ang": [[3.383, 0.0, 0.0], [1.692, 2.93, 0.0], [0.846, 0.488, 22.3]], "atoms_ang": ["B 1.692 0.977 0.289", "As 1.692 0.977 2.361", "B 3.383 1.953 3.052", "As 3.383 1.953 5.123", "B 5.075 2.930 5.816", "As 5.075 2.930 7.908", "B 3.383 1.953 8.605", "As 3.383 1.953 10.649", "B 0.846 0.488 11.586", "As 0.846 0.488 13.609", "B 2.537 1.465 14.303", "As 2.537 1.465 16.373", "B 4.229 2.442 17.064", "As 4.229 2.442 19.136", "B 0.846 0.488 19.826", "As 0.846 0.488 21.899"]}}, "energy_at_the_straight_path's_end_mJ_per_m2": {"r2SCAN": 37.2, "HSE06": 31.0, "PBEsol": 5.9, "LDA": 4.6}, "perfect_crystal_r2SCAN": {"space_group": "F-43m (216)", "unstrained_cell_to_which_the_indices_refer": {"a_ang": 4.785, "b_ang": 4.785, "c_ang": 4.785, "alpha": 90.0, "beta": 90.0, "gamma": 90.0}, "bulk_modulus_at_fixed_shape_and_sites_GPa": 141, "unstrained_gap_eV": 1.38, "atoms": [{"element": "B", "neighbours_ang": "4 As at 2.072", "bader_charge_e": 0.21}, {"element": "As", "neighbours_ang": "4 B at 2.072", "bader_charge_e": -0.21}]}, "run_times": ["r²SCAN relaxation of the perfect crystal, in the DFT code (2 atoms): 7 s on 8 vCPUs (AMD EPYC).", "a search of paths of slip on the learned potential PET-MAD (10 atoms): 43 s on 16 vCPUs (AMD EPYC).", "r²SCAN single points of the perfect crystal, in the DFT code (16 atoms): 31 s on 8 vCPUs (AMD EPYC).", "r²SCAN relaxations and single points along a slip, in the DFT code, 2 runs (16 atoms): 113 to 1,176 s each on 16 vCPUs (AMD EPYC 9755, Intel Xeon).", "HSE06 single points on r²SCAN's structures, in the DFT code (16 atoms): 362 s on 16 vCPUs (Intel Xeon).", "PBEsol search for the perfect crystal's volume, in the DFT code (2 atoms): 7 s on 8 vCPUs (AMD EPYC).", "PBEsol single points on r²SCAN's structures, in the DFT code (16 atoms): 40 s on 16 vCPUs (AMD EPYC 9755).", "LDA search for the perfect crystal's volume, in the DFT code (2 atoms): 5 s on 8 vCPUs (Intel Xeon).", "LDA single points on r²SCAN's structures, in the DFT code (16 atoms): 35 s on 16 vCPUs (Intel Xeon)."]}